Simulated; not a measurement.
{"subject": "Diffusion of the Al interstitial along the Σ7 (321)[-111] symmetric tilt boundary of NiAl (CsCl type)", "series": ["Interstitials diffusing along the Σ7 (321)[-111] symmetric tilt boundary of NiAl (CsCl type), in which the moving element changes", "Diffusion of the Al interstitial along grain boundaries of NiAl (CsCl type), in which the boundary changes"], "method": "Plane-wave PAW r²SCAN, at a cutoff of 480 eV, with no spin–orbit coupling, zero-point energy, tunnelling or entropy. The periodic cell has 204 sites and one defect, 9.1 Å from its images. Its size is fixed, as are the atoms at its second boundary, 13.2 Å away. The perfect crystal's cell has 128 sites, and meshes that are about as dense. A learned potential proposed the defect's forms and the hops between them, some of several atoms at once, within about 4.5 Å of the boundary. An optimiser of ours then relaxed on r²SCAN's forces the forms that might be lowest, and the forms and saddles of the lowest routes, aiming at 0.03 eV/Å, on 4 k-points and with a Gaussian smearing of 0.25 eV. Those runs had no spin. Hops in which atoms pass from site to site in a ring round the cell, or that take an antisite about half its width from the rest of the defect, were left out. Each relaxed hop was traced from end to end, in steps that move no atom by more than about 1 Å, so a short one may have no points but its ends and its top. No frequencies were calculated. Each energy is a single point on 24 k-points, with a search for lower electronic states, extrapolated from a smearing of 0.15 eV. There the program solves a few k-points and interpolates to the rest, and the search's trials take a coarser mesh. The other methods are such single points on r²SCAN's deciding structures, on 24 k-points, scaled to their own volume of NiAl: PBEsol (360 eV, lengths × 0.9993) and RPBE (360 eV, lengths × 1.0186). Lengths, charges and moments are r²SCAN's. A route is a chain of hops that carries the defect on without end, at least partly along the named direction, and its migration barrier is its highest point over that defect's lowest form. Forms with Al on the other element's site, beside an extra atom of that, were sought too, and a barrier counts from one if it's lowest. Hops to them weren't sought systematically, though any that turned up count, and that atom wasn't followed away. The clean boundary has the crystal's composition, and a strongly bound defect may mean that a real one doesn't. Each migration barrier counts from the lowest state in its own cell, so where the boundary binds the mover it can have a higher one than the crystal and still carry more.", "known_errors": "In random cases without a gap, a second search, twice as hard and on another potential, changed the easiest direction's value by 0.03 eV on average (2% of the mean value), and by over 0.1 eV in 4 of 32, and the other direction's by 0.02 eV on average (1% of the mean value), and by over 0.1 eV in 3 of 32. In tests, mostly of metals' grain boundaries, a new search in a cell of about twice the area changed the easiest direction's value by 0.15 eV on average (8% of the mean value), and by over 0.1 eV in 7 of 12, and the other direction's by 0.13 eV on average (6% of the mean value), and by over 0.1 eV in 3 of 11. One ordered boundary or interface at 0 K isn't a real one, which is more disordered and has many routes.", "lab_check": "Too few measurements could be compared to pass or fail our migration barriers in conducting compounds. The mean error of r²SCAN was 1.56 eV for 3 loosely measured activation energies of guests in films of TiN (205% of their size, with all of ours too high). Such measurements disagree widely, and a film may have open gaps between its grains.", "clean_boundary": {"method": "r²SCAN", "crystal": "CsCl type", "sigma": 7, "disorientation_deg": 38.21, "energy_J_m2": 1.101, "excess_volume_A": 0.23, "work_of_separation_J_m2": 3.0, "roomiest_hole_radius_A": 1.91, "roomiest_hole_radius_in_the_bulk_A": 1.6, "repeat_in_coincidence_cells": 1, "found_by": "A search of 787 trials on interatomic potentials, ranked by the learned PET-MAD, varied the grains' slide, the boundary's number of atoms and its repeat, at the crystal's composition. r²SCAN relaxed the lowest candidates, and this is the lowest of those that ended soundly, or the simplest that ties with it."}, "doubts": ["Some of these results are doubtful; see the notes after them."], "in_the_perfect_crystal": [{"defect": "the Al interstitial", "searched": {"PET-MAD": {"starts": 152, "forms": 9, "paths": 242}, "r²SCAN": {"forms": 5, "paths": 5, "further_tops_looked_at": 36}}, "forms": [{"form": "A", "antisites": ["Al on Ni"], "atoms_between_sites": ["Ni", "Ni"], "Al_atom_farthest_off_a_site": {"neighbours_A": {"Ni": [2.25, 2.65, 2.68, 2.83, 2.87, 2.87], "Al": [2.57, 2.57, 2.58, 2.58, 2.66, 2.66, 2.79, 2.79]}, "next_atom_beyond_those_A": 3.77, "Voronoi_volume_A3": 12.4, "from_the_nearest_Al_site_A": 2.39, "Bader_charge_e": 0.84}, "host_atoms_well_off_their_sites": 3, "over_the_lowest_form_eV": {"r²SCAN": 0.0}}, {"form": "B", "atoms_between_sites": ["Al", "Al"], "Al_atom_farthest_off_a_site": {"neighbours_A": {"Ni": [2.16, 2.16, 2.53, 2.53, 2.53, 2.53], "Al": [2.24, 2.44, 2.44]}, "next_atom_beyond_those_A": 2.87, "Voronoi_volume_A3": 10.5, "from_the_nearest_Al_site_A": 1.12}, "host_atoms_well_off_their_sites": 2, "over_the_lowest_form_eV": {"r²SCAN": 0.22}}, {"form": "C", "antisites": ["Al on Ni"], "atoms_between_sites": ["Ni", "Ni"], "Al_atom_farthest_off_a_site": {"neighbours_A": {"Al": [2.56, 2.56, 2.63, 2.63, 2.63, 2.63, 2.7, 2.7], "Ni": [2.67, 2.67, 2.68, 2.94, 2.95, 2.95, 2.96]}, "next_atom_beyond_those_A": 4.06, "Voronoi_volume_A3": 13.0, "from_the_nearest_Al_site_A": 2.32}, "host_atoms_well_off_their_sites": 3, "over_the_lowest_form_eV": {"r²SCAN": 0.35}}, {"form": "D", "antisites": ["Al on Ni"], "atoms_between_sites": ["Ni", "Ni"], "Al_atom_farthest_off_a_site": {"neighbours_A": {"Al": [2.61, 2.61, 2.61, 2.61, 2.61, 2.61, 2.61, 2.61], "Ni": [2.76, 2.77, 2.79, 2.8, 2.84, 2.84]}, "next_atom_beyond_those_A": 4.05, "Voronoi_volume_A3": 12.8, "from_the_nearest_Al_site_A": 2.45, "Bader_charge_e": 0.05}, "host_atoms_well_off_their_sites": 3, "over_the_lowest_form_eV": {"r²SCAN": 0.42}}, {"form": "E", "antisites": ["Al on Ni"], "atoms_between_sites": ["Ni", "Ni"], "Al_atom_farthest_off_a_site": {"neighbours_A": {"Al": [2.6, 2.6, 2.6, 2.6, 2.61, 2.61, 2.61, 2.61], "Ni": [2.65, 2.65, 2.81, 2.81, 2.83, 2.84]}, "next_atom_beyond_those_A": 4.06, "Voronoi_volume_A3": 12.6, "from_the_nearest_Al_site_A": 2.48, "Bader_charge_e": 0.61}, "host_atoms_well_off_their_sites": 3, "over_the_lowest_form_eV": {"r²SCAN": 0.46}}], "main_hops": [{"hop": 1, "between_forms": ["B", "B"], "atoms_that_move_A": [["Al", 1.69], ["Al", 0.98], ["Al", 0.98]], "Al_at_the_top": {"neighbours_A": {"Ni": [2.07, 2.3, 2.37, 2.56], "Al": [2.27, 2.38, 2.58, 2.69]}, "next_atom_beyond_those_A": 2.73, "Voronoi_volume_A3": 10.9}, "top_over_its_two_ends_eV": {"r²SCAN": [0.15, 0.15]}, "top_over_the_lowest_form_eV": {"r²SCAN": 0.37}}], "lowest_route_in_any_direction": {"hops_in_a_repeat": 2, "repeat_A": 5.73, "highest_hop": 1, "migration_barrier_eV": {"r²SCAN": 0.37, "PBEsol": 0.33, "RPBE": 0.29}}}], "at_the_boundary": [{"defect": "the Al interstitial", "searched": {"PET-MAD": {"starts": 371, "forms": 49, "paths": 1241}, "r²SCAN": {"forms": 14, "paths": 8, "further_tops_looked_at": 41}}, "forms": [{"form": "A", "atoms_between_sites": ["Al", "Ni"], "Al_atom_farthest_off_a_site": {"height_A": 0.46, "neighbours_A": {"Ni": [2.17, 2.28, 2.43, 2.47, 2.64], "Al": [2.35, 2.58, 2.62, 2.62]}, "next_atom_beyond_those_A": 2.92, "Voronoi_volume_A3": 11.9, "from_the_nearest_Al_site_A": 1.69}, "host_atoms_well_off_their_sites": 2, "over_the_lowest_form_eV": {"r²SCAN": 0.0}}, {"form": "B", "atoms_between_sites": ["Al", "Ni"], "Al_atom_farthest_off_a_site": {"height_A": 0.45, "neighbours_A": {"Ni": [2.17, 2.28, 2.44, 2.49, 2.63], "Al": [2.36, 2.58, 2.62, 2.66]}, "next_atom_beyond_those_A": 2.92, "Voronoi_volume_A3": 11.9, "from_the_nearest_Al_site_A": 1.7}, "host_atoms_well_off_their_sites": 2, "over_the_lowest_form_eV": {"r²SCAN": 0.0}}, {"form": "C", "atoms_between_sites": ["Al", "Ni"], "Al_atom_farthest_off_a_site": {"height_A": 0.45, "neighbours_A": {"Ni": [2.17, 2.28, 2.45, 2.5, 2.61], "Al": [2.36, 2.58, 2.62, 2.67]}, "next_atom_beyond_those_A": 2.93, "Voronoi_volume_A3": 11.9, "from_the_nearest_Al_site_A": 1.71}, "host_atoms_well_off_their_sites": 2, "over_the_lowest_form_eV": {"r²SCAN": 0.02}}, {"form": "D", "atoms_between_sites": ["Al", "Ni"], "Al_atom_farthest_off_a_site": {"height_A": 0.45, "neighbours_A": {"Ni": [2.17, 2.28, 2.45, 2.5, 2.61], "Al": [2.35, 2.57, 2.62, 2.65]}, "next_atom_beyond_those_A": 2.94, "Voronoi_volume_A3": 11.9, "from_the_nearest_Al_site_A": 1.7}, "host_atoms_well_off_their_sites": 2, "over_the_lowest_form_eV": {"r²SCAN": 0.03}}, {"form": "E", "antisites": ["Al on Ni"], "atoms_between_sites": ["Ni", "Ni"], "Al_atom_farthest_off_a_site": {"height_A": 0.1, "neighbours_A": {"Ni": [2.36, 2.41, 2.51, 2.74], "Al": [2.56, 2.63, 2.65, 2.66, 2.69, 2.84]}, "next_atom_beyond_those_A": 2.98, "Voronoi_volume_A3": 13.2, "from_the_nearest_Al_site_A": 2.26, "Bader_charge_e": 1.39}, "host_atoms_well_off_their_sites": 3, "over_the_lowest_form_eV": {"r²SCAN": 0.16}}, {"form": "F", "antisites": ["Al on Ni"], "atoms_between_sites": ["Ni", "Ni", "Ni"], "Al_atom_farthest_off_a_site": {"height_A": 0.1, "neighbours_A": {"Ni": [2.36, 2.42, 2.51, 2.7], "Al": [2.57, 2.65, 2.66, 2.66, 2.7, 2.81, 2.98]}, "next_atom_beyond_those_A": 3.12, "Voronoi_volume_A3": 13.2, "from_the_nearest_Al_site_A": 2.25, "Bader_charge_e": 1.39}, "host_atoms_well_off_their_sites": 3, "over_the_lowest_form_eV": {"r²SCAN": 0.17}}, {"form": "G", "atoms_between_sites": ["Al", "Al", "Ni", "Ni"], "Al_atom_farthest_off_a_site": {"height_A": 0.42, "neighbours_A": {"Ni": [2.2, 2.32, 2.4, 2.52, 2.61], "Al": [2.34, 2.58, 2.63, 2.64]}, "next_atom_beyond_those_A": 2.95, "Voronoi_volume_A3": 11.8, "from_the_nearest_Al_site_A": 1.66}, "host_atoms_well_off_their_sites": 3, "over_the_lowest_form_eV": {"r²SCAN": 0.21}}, {"form": "H", "antisites": ["Al on Ni"], "atoms_between_sites": ["Ni", "Ni"], "Al_atom_farthest_off_a_site": {"height_A": 0.15, "neighbours_A": {"Ni": [2.37, 2.43, 2.52, 2.77, 2.92], "Al": [2.59, 2.63, 2.65, 2.66, 2.67, 2.82, 2.89]}, "next_atom_beyond_those_A": 3.12, "Voronoi_volume_A3": 13.1, "from_the_nearest_Al_site_A": 2.27, "Bader_charge_e": 1.39}, "host_atoms_well_off_their_sites": 3, "over_the_lowest_form_eV": {"r²SCAN": 0.24}}, {"form": "I", "antisites": ["Al on Ni"], "atoms_between_sites": ["Al", "Ni", "Ni"], "Al_atom_farthest_off_a_site": {"height_A": 1.71, "neighbours_A": {"Ni": [2.25, 2.4, 2.46, 2.52], "Al": [2.51, 2.61, 2.63, 2.68, 2.74]}, "next_atom_beyond_those_A": 2.92, "Voronoi_volume_A3": 12.5, "from_the_nearest_Al_site_A": 2.29}, "host_atoms_well_off_their_sites": 4, "over_the_lowest_form_eV": {"r²SCAN": 0.51}}, {"form": "J", "antisites": ["Al on Ni"], "atoms_between_sites": ["Al", "Ni", "Ni"], "Al_atom_farthest_off_a_site": {"height_A": 1.78, "neighbours_A": {"Ni": [2.26, 2.4, 2.48, 2.5, 2.91], "Al": [2.51, 2.59, 2.61, 2.66, 2.73, 2.87]}, "next_atom_beyond_those_A": 3.16, "Voronoi_volume_A3": 12.4, "from_the_nearest_Al_site_A": 2.29}, "host_atoms_well_off_their_sites": 4, "over_the_lowest_form_eV": {"r²SCAN": 0.52}}, {"form": "K", "atoms_between_sites": ["Al", "Ni"], "Al_atom_farthest_off_a_site": {"height_A": 0.36, "neighbours_A": {"Ni": [2.15, 2.39, 2.54, 2.67, 2.7], "Al": [2.37, 2.49, 2.5, 2.52]}, "next_atom_beyond_those_A": 2.91, "Voronoi_volume_A3": 11.8, "from_the_nearest_Al_site_A": 1.69}, "host_atoms_well_off_their_sites": 1, "over_the_lowest_form_eV": {"r²SCAN": 0.68}}, {"form": "L", "atoms_between_sites": ["Al", "Ni"], "Al_atom_farthest_off_a_site": {"height_A": 0.36, "neighbours_A": {"Ni": [2.15, 2.39, 2.55, 2.67, 2.71], "Al": [2.38, 2.49, 2.5, 2.53]}, "next_atom_beyond_those_A": 2.91, "Voronoi_volume_A3": 11.8, "from_the_nearest_Al_site_A": 1.7}, "host_atoms_well_off_their_sites": 1, "over_the_lowest_form_eV": {"r²SCAN": 0.68}}], "main_hops": [{"hop": 1, "between_forms": ["J", "I"], "atoms_that_move_A": [["Ni", 0.8]], "Ni_at_the_top": {"height_A": 1.65, "neighbours_A": {"Al": [2.4, 2.41, 2.42, 2.52, 2.57, 2.72, 2.81, 2.87], "Ni": [2.7, 2.79]}, "next_atom_beyond_those_A": 3.03, "Voronoi_volume_A3": 13.4}, "top_over_its_two_ends_eV": {"r²SCAN": [0.01, 0.02]}, "top_over_the_lowest_form_eV": {"r²SCAN": 0.53}}, {"hop": 2, "between_forms": ["L", "C"], "atoms_that_move_A": [["Al", 2.01]], "Al_at_the_top": {"height_A": 0.31, "neighbours_A": {"Ni": [2.17, 2.26, 2.37], "Al": [2.42, 2.46, 2.53, 2.57, 2.6]}, "next_atom_beyond_those_A": 2.96, "Voronoi_volume_A3": 12.1}, "top_over_its_two_ends_eV": {"r²SCAN": [0.07, 0.74]}, "top_over_the_lowest_form_eV": {"r²SCAN": 0.75}}, {"hop": 3, "between_forms": ["B", "K"], "atoms_that_move_A": [["Al", 2.05]], "Al_at_the_top": {"height_A": 0.31, "neighbours_A": {"Ni": [2.17, 2.26, 2.37], "Al": [2.42, 2.46, 2.53, 2.56, 2.61]}, "next_atom_beyond_those_A": 2.94, "Voronoi_volume_A3": 12.1}, "top_over_its_two_ends_eV": {"r²SCAN": [0.75, 0.08]}, "top_over_the_lowest_form_eV": {"r²SCAN": 0.75}}, {"hop": 4, "between_forms": ["B", "K"], "atoms_that_move_A": [["Al", 2.92], ["Ni", 1.45], ["Ni", 0.82]], "Al_at_the_top": {"height_A": 0.29, "neighbours_A": {"Ni": [2.23, 2.35, 2.35, 2.45], "Al": [2.32, 2.41, 2.44]}, "next_atom_beyond_those_A": 2.77, "Voronoi_volume_A3": 11.6}, "top_over_its_two_ends_eV": {"r²SCAN": [1.0, 0.33]}, "top_over_the_lowest_form_eV": {"r²SCAN": 1.01}}, {"hop": 5, "between_forms": ["I", "L"], "atoms_that_move_A": [["Al", 2.14], ["Ni", 2.14], ["Al", 2.03], ["Al", 1.43]], "Al_at_the_top": {"height_A": 0.87, "neighbours_A": {"Ni": [2.34, 2.45, 2.46, 2.47, 2.5, 2.5], "Al": [2.5, 2.56, 2.75, 2.81, 2.91]}, "next_atom_beyond_those_A": 3.15, "Voronoi_volume_A3": 12.2}, "top_over_its_two_ends_eV": {"r²SCAN": [0.57, 0.4]}, "top_over_the_lowest_form_eV": {"r²SCAN": 1.08}}, {"hop": 6, "between_forms": ["C", "J"], "atoms_that_move_A": [["Al", 2.5], ["Al", 2.33], ["Ni", 2.29], ["Al", 1.66], ["Al", 1.47]], "Al_at_the_top": {"height_A": 1.78, "neighbours_A": {"Ni": [2.19, 2.28, 2.41, 2.58], "Al": [2.56, 2.66, 2.66]}, "next_atom_beyond_those_A": 2.89, "Voronoi_volume_A3": 13.2, "Bader_charge_e": 1.64}, "top_over_its_two_ends_eV": {"r²SCAN": [1.38, 0.88]}, "top_over_the_lowest_form_eV": {"r²SCAN": 1.4}}], "lowest_route_along_[-111]": {"hops_in_a_repeat": 2, "repeat_A": {"[-111]": 4.96, "[1-45]": 0.0}, "highest_hop": 4, "migration_barrier_eV": {"r²SCAN": 1.01, "PBEsol": 1.02, "RPBE": 0.9}}, "lowest_route_along_[1-45]": {"hops_in_a_repeat": 4, "repeat_A": {"[-111]": 1.65, "[1-45]": 6.19}, "highest_hop": 6, "migration_barrier_eV": {"r²SCAN": 1.4, "PBEsol": 1.32, "RPBE": 1.2}}}], "result": {"in the perfect crystal": {"migration_barrier_eV": {"r²SCAN": 0.37, "PBEsol": 0.33, "RPBE": 0.29}}, "along [-111]": {"migration_barrier_eV": {"r²SCAN": 1.01, "PBEsol": 1.02, "RPBE": 0.9}}, "along [1-45]": {"migration_barrier_eV": {"r²SCAN": 1.4, "PBEsol": 1.32, "RPBE": 1.2}}, "segregation_energy_eV_negative_if_bound": {"r²SCAN": -4.04, "PBEsol": -3.92, "RPBE": -3.63}, "easiest_top_over_the_lowest_state_in_the_perfect_crystal_eV": {"r²SCAN": -3.03, "PBEsol": -2.9, "RPBE": -2.72}, "easiest_direction_less_the_perfect_crystal_eV": {"r²SCAN": 0.63, "PBEsol": 0.69, "RPBE": 0.61}, "agreement": "The methods agree on the sign. In r²SCAN, PBEsol and RPBE the migration barrier is higher along the boundary. They span 0.08 eV, or 12% of the largest.", "with_the_segregation_energy_counted": {"about": "That difference plus the segregation energy is the change in the activation energy of the flux that this defect carries, while it's dilute and in equilibrium with the perfect crystal. A strongly bound one soon fills its sites, and then gains less. Another defect may carry more.", "easiest_direction_less_the_perfect_crystal_eV": {"r²SCAN": -3.41, "PBEsol": -3.23, "RPBE": -3.02}, "agreement": "The methods agree on the sign. In r²SCAN, PBEsol and RPBE that flux has a lower activation energy along the boundary. They span 0.39 eV, or 11% of the largest."}, "log10_rates": {"about": "The common logarithm of (kT/h) exp(−E/kT), per second, with that migration barrier as E. The prefactor is assumed, and entropies and correlation are left out, so it may be off by a few powers of ten. It's for a defect that is already there.", "at_100_C": {"easiest direction": {"r²SCAN": -0.8, "PBEsol": -0.9, "RPBE": 0.7, "spread": 1.6}, "perfect crystal": {"r²SCAN": 7.9, "PBEsol": 8.4, "RPBE": 9.0, "spread": 1.1}}, "at_400_C": {"easiest direction": {"r²SCAN": 5.6, "PBEsol": 5.5, "RPBE": 6.4, "spread": 0.9}, "perfect crystal": {"r²SCAN": 10.4, "PBEsol": 10.7, "RPBE": 11.0, "spread": 0.6}}}}, "structures": {"of": "the Al interstitial, at the boundary, relaxed in r²SCAN", "cell_A": [[8.267, -6.1864, 0.0], [6.6136, 6.1864, 0.0], [0.0, 0.0, 26.4882]], "boundary_at_z_A": 13.24, "symbols": "Ni Ni Ni Ni Ni Ni Ni Ni Ni Ni Ni Ni Ni Ni Ni Al Al Al Al Al Al Al Al Al Al Al Al Al Al Al Ni Ni Ni Ni Ni Ni Ni Ni Ni Ni Ni Ni Ni Ni Ni Ni Ni Ni Ni Ni Ni Ni Ni Ni Ni Ni Ni Ni Ni Ni Ni Ni Ni Ni Ni Ni Ni Ni Ni Ni Ni Ni Ni Ni Ni Ni Ni Ni Ni Ni Ni Ni Ni Ni Ni Ni Ni Ni Ni Ni Ni Ni Ni Ni Ni Ni Ni Ni Ni Ni Ni Ni Ni Ni Ni Ni Ni Ni Ni Ni Ni Ni Ni Ni Ni Ni Ni Al Al Al Al Al Al Al Al Al Al Al Al Al Al Al Al Al Al Al Al Al Al Al Al Al Al Al Al Al Al Al Al Al Al Al Al Al Al Al Al Al Al Al Al Al Al Al Al Al Al Al Al Al Al Al Al Al Al Al Al Al Al Al Al Al Al Al Al Al Al Al Al Al Al Al Al Al Al Al Al Al Al Al Al Al Al Al Al", "lowest_form_A": [[1.58, 5.12, 0.62], [1.61, 1.28, 1.19], [5.0, 4.94, 24.97], [4.84, 0.95, 25.12], [3.29, 2.98, 26.04], [6.54, 5.12, 0.62], [6.57, 1.28, 1.19], [9.96, 4.94, 24.97], [9.8, 0.95, 25.12], [8.25, 2.98, 26.04], [11.5, 5.12, 0.62], [11.53, 1.28, 1.19], [14.92, 4.94, 24.97], [14.76, 0.95, 25.12], [13.21, 2.98, 26.04], [4.07, 5.17, 0.62], [4.09, 1.24, 1.09], [2.44, 1.02, 24.66], [2.53, 4.99, 24.97], [0.86, 2.94, 26.01], [9.03, 5.17, 0.62], [9.05, 1.24, 1.09], [7.4, 1.02, 24.66], [7.49, 4.99, 24.97], [5.82, 2.94, 26.01], [13.99, 5.17, 0.62], [14.01, 1.24, 1.09], [12.36, 1.02, 24.66], [12.45, 4.99, 24.97], [10.78, 2.94, 26.01], [3.12, 3.4, 2.07], [4.92, 5.71, 2.77], [4.84, 1.67, 3.52], [1.57, 3.88, 4.32], [3.23, 6.12, 5.04], [3.22, 2.1, 5.84], [4.89, 4.32, 6.61], [4.85, 0.34, 7.39], [1.58, 2.53, 8.08], [3.26, 4.75, 8.83], [3.15, 0.78, 9.61], [4.97, 3.02, 10.4], [1.58, 1.22, 11.73], [1.53, 5.21, 10.71], [3.33, 3.36, 12.94], [5.06, 1.07, 13.9], [5.02, 4.91, 14.56], [3.56, 2.68, 15.44], [1.74, 0.49, 16.04], [1.73, 4.47, 17.04], [5.09, 2.28, 17.65], [3.43, 0.07, 18.36], [3.41, 4.06, 19.19], [1.73, 1.85, 19.92], [1.81, 5.86, 20.7], [5.05, 3.59, 21.45], [3.31, 1.42, 22.19], [3.5, 5.41, 22.86], [1.69, 3.16, 23.68], [8.08, 3.4, 2.06], [9.88, 5.71, 2.77], [9.8, 1.67, 3.5], [6.54, 3.88, 4.36], [8.2, 6.08, 5.07], [8.19, 2.12, 5.84], [9.85, 4.32, 6.59], [9.81, 0.37, 7.29], [6.55, 2.55, 8.16], [8.26, 4.76, 8.96], [8.1, 0.71, 9.55], [9.92, 3.05, 10.42], [6.57, 1.26, 11.76], [6.7, 5.18, 11.34], [8.26, 3.23, 12.78], [9.97, 1.22, 13.98], [9.97, 4.92, 14.42], [8.47, 2.82, 15.35], [6.7, 0.48, 16.05], [6.79, 4.52, 16.8], [10.04, 2.31, 17.65], [8.38, 0.09, 18.39], [8.39, 4.06, 19.13], [6.7, 1.87, 19.87], [6.77, 5.85, 20.66], [10.02, 3.59, 21.47], [8.28, 1.43, 22.19], [8.46, 5.4, 22.85], [6.65, 3.16, 23.66], [13.03, 3.4, 2.04], [14.84, 5.72, 2.75], [14.76, 1.66, 3.5], [11.49, 3.89, 4.31], [13.15, 6.1, 5.03], [13.15, 2.12, 5.8], [14.79, 4.29, 6.48], [14.78, 0.34, 7.35], [11.51, 2.64, 8.13], [13.18, 4.74, 8.83], [13.09, 0.81, 9.58], [14.85, 3.04, 10.36], [11.48, 1.19, 11.72], [11.69, 5.27, 11.96], [13.27, 3.24, 12.81], [14.95, 1.1, 13.89], [15.06, 4.92, 14.52], [13.44, 2.8, 15.36], [11.69, 0.57, 16.16], [11.74, 4.53, 16.83], [15.0, 2.31, 17.67], [13.37, 0.12, 18.38], [13.33, 4.07, 19.18], [11.66, 1.88, 19.92], [11.72, 5.84, 20.68], [14.97, 3.59, 21.5], [13.23, 1.43, 22.2], [13.42, 5.42, 22.87], [11.61, 3.16, 23.68], [5.65, 3.44, 2.13], [2.42, 5.68, 2.78], [2.37, 1.66, 3.54], [4.04, 3.89, 4.31], [5.71, 6.09, 5.07], [0.74, 2.09, 5.8], [2.42, 4.33, 6.56], [2.39, 0.32, 7.34], [4.07, 2.55, 8.13], [5.76, 4.78, 8.92], [0.71, 0.76, 9.58], [2.47, 3.02, 10.41], [4.14, 5.15, 11.17], [4.08, 1.27, 11.76], [5.76, 3.35, 12.74], [2.56, 1.06, 13.88], [2.1, 5.5, 12.79], [0.99, 2.74, 15.44], [4.24, 0.47, 16.07], [4.31, 4.5, 16.94], [2.61, 2.27, 17.64], [0.95, 0.08, 18.36], [5.91, 4.08, 19.14], [4.23, 1.84, 19.92], [4.27, 5.84, 20.63], [2.58, 3.62, 21.44], [0.87, 1.39, 22.26], [5.92, 5.45, 22.89], [4.18, 3.06, 23.74], [10.6, 3.44, 2.12], [7.38, 5.68, 2.79], [7.33, 1.67, 3.54], [9.0, 3.89, 4.3], [10.67, 6.1, 5.08], [5.7, 2.11, 5.84], [7.38, 4.32, 6.64], [7.33, 0.34, 7.29], [9.02, 2.57, 8.12], [10.7, 4.79, 8.94], [5.67, 0.71, 9.65], [7.43, 3.03, 10.42], [9.16, 5.18, 11.45], [9.02, 1.22, 11.69], [10.73, 3.24, 12.77], [7.54, 1.03, 13.89], [7.49, 4.98, 14.32], [5.97, 2.76, 15.39], [9.2, 0.52, 16.14], [9.24, 4.53, 16.83], [7.57, 2.3, 17.6], [5.91, 0.08, 18.38], [10.87, 4.08, 19.15], [9.19, 1.86, 19.92], [9.23, 5.83, 20.62], [7.54, 3.63, 21.41], [5.84, 1.4, 22.23], [10.88, 5.46, 22.89], [9.13, 3.06, 23.74], [15.57, 3.44, 2.12], [12.34, 5.69, 2.78], [12.29, 1.67, 3.52], [13.94, 3.89, 4.25], [15.63, 6.11, 5.04], [10.66, 2.13, 5.82], [12.32, 4.34, 6.57], [12.31, 0.36, 7.31], [13.97, 2.55, 8.08], [15.59, 4.72, 8.67], [10.66, 0.84, 9.49], [12.36, 3.12, 10.48], [14.04, 5.17, 11.35], [13.99, 1.19, 11.74], [15.66, 3.24, 12.72], [12.45, 1.03, 13.91], [12.5, 4.96, 14.37], [10.94, 2.81, 15.44], [14.15, 0.52, 16.08], [14.18, 4.53, 16.86], [12.54, 2.33, 17.64], [10.87, 0.1, 18.42], [15.8, 4.07, 19.23], [14.14, 1.86, 19.94], [14.18, 5.84, 20.64], [12.5, 3.63, 21.44], [10.79, 1.4, 22.26], [15.84, 5.47, 22.9], [14.09, 3.06, 23.76], [2.66, 4.81, 14.97]], "top_of_the_easiest_route_A": [[1.58, 5.12, 0.62], [1.61, 1.28, 1.19], [5.0, 4.94, 24.97], [4.84, 0.95, 25.12], [3.29, 2.98, 26.04], [6.54, 5.12, 0.62], [6.57, 1.28, 1.19], [9.96, 4.94, 24.97], [9.8, 0.95, 25.12], [8.25, 2.98, 26.04], [11.5, 5.12, 0.62], [11.53, 1.28, 1.19], [14.92, 4.94, 24.97], [14.76, 0.95, 25.12], [13.21, 2.98, 26.04], [4.07, 5.17, 0.62], [4.09, 1.24, 1.09], [2.44, 1.02, 24.66], [2.53, 4.99, 24.97], [0.86, 2.94, 26.01], [9.03, 5.17, 0.62], [9.05, 1.24, 1.09], [7.4, 1.02, 24.66], [7.49, 4.99, 24.97], [5.82, 2.94, 26.01], [13.99, 5.17, 0.62], [14.01, 1.24, 1.09], [12.36, 1.02, 24.66], [12.45, 4.99, 24.97], [10.78, 2.94, 26.01], [3.12, 3.4, 2.05], [4.93, 5.72, 2.76], [4.85, 1.66, 3.51], [1.58, 3.88, 4.29], [3.26, 6.1, 5.02], [3.26, 2.09, 5.8], [4.93, 4.29, 6.53], [4.9, 0.31, 7.38], [1.62, 2.58, 8.09], [3.27, 4.69, 8.63], [3.18, 0.77, 9.59], [5.02, 2.98, 10.34], [1.58, 1.2, 11.73], [1.84, 5.16, 11.71], [3.3, 3.2, 12.83], [5.04, 1.11, 13.87], [5.08, 4.93, 14.78], [3.49, 2.73, 15.41], [1.71, 0.47, 16.04], [1.72, 4.49, 16.98], [5.05, 2.28, 17.64], [3.4, 0.07, 18.33], [3.38, 4.06, 19.19], [1.7, 1.87, 19.91], [1.78, 5.87, 20.7], [5.03, 3.59, 21.45], [3.3, 1.43, 22.18], [3.49, 5.42, 22.86], [1.68, 3.16, 23.68], [8.09, 3.41, 2.07], [9.89, 5.7, 2.77], [9.82, 1.67, 3.52], [6.55, 3.88, 4.35], [8.23, 6.09, 5.06], [8.22, 2.1, 5.85], [9.9, 4.31, 6.62], [9.85, 0.32, 7.35], [6.59, 2.53, 8.11], [8.31, 4.75, 8.93], [8.15, 0.74, 9.6], [9.94, 3.01, 10.44], [6.59, 1.26, 11.76], [6.62, 5.15, 11.18], [8.24, 3.24, 12.76], [10.13, 0.87, 13.89], [9.94, 4.89, 14.44], [8.44, 2.78, 15.32], [6.66, 0.49, 16.02], [6.71, 4.54, 16.83], [9.99, 2.31, 17.65], [8.36, 0.12, 18.39], [8.34, 4.08, 19.11], [6.67, 1.87, 19.87], [6.74, 5.86, 20.67], [10.0, 3.6, 21.47], [8.26, 1.44, 22.18], [8.45, 5.41, 22.85], [6.64, 3.16, 23.66], [13.04, 3.4, 2.05], [14.85, 5.71, 2.76], [14.77, 1.67, 3.5], [11.52, 3.88, 4.34], [13.18, 6.08, 5.05], [13.18, 2.12, 5.8], [14.85, 4.31, 6.55], [14.82, 0.38, 7.32], [11.55, 2.6, 8.15], [13.26, 4.75, 8.89], [13.16, 0.87, 9.5], [14.88, 3.04, 10.43], [11.6, 1.2, 11.73], [11.69, 5.21, 11.77], [13.3, 3.29, 12.75], [14.95, 1.09, 13.93], [14.89, 4.91, 14.52], [13.42, 2.94, 15.44], [11.63, 0.47, 16.1], [11.69, 4.54, 16.8], [14.95, 2.35, 17.7], [13.31, 0.12, 18.37], [13.3, 4.08, 19.19], [11.63, 1.89, 19.91], [11.7, 5.84, 20.67], [14.95, 3.6, 21.5], [13.22, 1.43, 22.2], [13.41, 5.42, 22.86], [11.6, 3.16, 23.68], [5.66, 3.44, 2.13], [2.43, 5.69, 2.77], [2.39, 1.66, 3.52], [4.06, 3.89, 4.27], [5.74, 6.1, 5.05], [0.78, 2.11, 5.79], [2.42, 4.31, 6.49], [2.42, 0.33, 7.33], [4.11, 2.51, 8.09], [5.83, 4.76, 8.78], [0.75, 0.77, 9.56], [2.47, 3.05, 10.41], [4.14, 5.16, 10.66], [4.1, 1.21, 11.73], [5.77, 3.36, 12.72], [2.54, 1.04, 13.88], [3.93, 5.47, 12.96], [0.94, 2.73, 15.47], [4.2, 0.49, 16.05], [4.21, 4.5, 16.95], [2.57, 2.27, 17.64], [0.91, 0.1, 18.37], [5.87, 4.08, 19.15], [4.2, 1.85, 19.91], [4.25, 5.85, 20.63], [2.55, 3.63, 21.44], [0.86, 1.39, 22.25], [5.91, 5.46, 22.89], [4.17, 3.06, 23.74], [10.61, 3.44, 2.13], [7.39, 5.68, 2.79], [7.35, 1.66, 3.54], [9.02, 3.89, 4.32], [10.7, 6.08, 5.08], [5.73, 2.08, 5.82], [7.42, 4.32, 6.6], [7.39, 0.32, 7.33], [9.07, 2.54, 8.13], [10.75, 4.77, 8.98], [5.72, 0.7, 9.63], [7.47, 3.01, 10.4], [9.11, 5.15, 11.41], [9.1, 1.18, 11.75], [10.71, 3.23, 12.77], [7.55, 1.03, 13.88], [7.48, 4.95, 14.36], [5.94, 2.75, 15.4], [9.16, 0.52, 16.09], [9.19, 4.52, 16.82], [7.53, 2.3, 17.58], [5.88, 0.09, 18.37], [10.83, 4.08, 19.14], [9.16, 1.88, 19.92], [9.21, 5.84, 20.61], [7.52, 3.63, 21.41], [5.82, 1.4, 22.23], [10.87, 5.47, 22.89], [9.13, 3.07, 23.74], [15.57, 3.44, 2.1], [12.35, 5.68, 2.79], [12.31, 1.67, 3.53], [13.98, 3.89, 4.28], [15.66, 6.1, 5.06], [10.69, 2.11, 5.84], [12.37, 4.32, 6.61], [12.35, 0.36, 7.28], [14.04, 2.59, 8.09], [15.71, 4.77, 8.93], [10.68, 0.75, 9.57], [12.4, 3.1, 10.46], [14.11, 5.19, 11.37], [14.02, 1.16, 11.74], [15.7, 3.25, 12.79], [12.53, 1.41, 14.03], [12.41, 4.98, 14.3], [10.84, 2.77, 15.44], [14.13, 0.59, 16.14], [14.16, 4.58, 16.92], [12.48, 2.32, 17.62], [10.83, 0.11, 18.4], [15.78, 4.09, 19.22], [14.12, 1.87, 19.94], [14.16, 5.86, 20.64], [12.47, 3.63, 21.44], [10.78, 1.41, 22.25], [15.83, 5.48, 22.9], [14.09, 3.06, 23.76], [2.39, 4.79, 14.72]]}, "notes_on_the_results": {"doubts": ["For the Al interstitial, at the boundary: its route along [1-45] passes a form with an atom on another element's site, and such routes weren't sought systematically.", "For the Al interstitial, at the boundary: its highest hop along [1-45] moves 5 atoms at once, by 10.2 Å in all, in a cell only 9.1 Å wide, so its barrier may depend on that width.", "For the Al interstitial, in the perfect crystal: its lowest form has an atom on another element's site, and might come apart."]}, "run_times": ["search for forms and paths on the learned potential PET-MAD (205 atoms): 10,402 s on 16 vCPUs (Intel Xeon).", "r²SCAN relaxations of forms, paths and saddles in the DFT code, 33 runs (205 atoms): 77 to 832 s each on 16 vCPUs (AMD EPYC, Intel Xeon, Intel Xeon 6975P-C, Intel Xeon Platinum 8259CL, Intel Xeon Platinum 8375C, Intel Xeon Platinum 8488C).", "search for forms and paths on the learned potential PET-MAD, 24 runs (129 to 205 atoms): 4 to 4,792 s each on 8 vCPUs (AMD EPYC, Intel Xeon).", "r²SCAN single point, with a search for lower electronic states, in the DFT code, 18 runs (205 atoms): 809 to 3,156 s each on 16 vCPUs (AMD EPYC, Intel Xeon, Intel Xeon 6975P-C, Intel Xeon Platinum 8375C).", "PBEsol stresses of the perfect crystal, for its lattice, in the DFT code (2 atoms): 5 s on 16 vCPUs (AMD EPYC).", "PBEsol single point, with a search for lower electronic states, in the DFT code, 4 runs (205 atoms): 454 to 1,567 s each on 16 vCPUs (AMD EPYC, Intel Xeon).", "RPBE stresses of the perfect crystal, for its lattice, in the DFT code (2 atoms): 7 s on 16 vCPUs (AMD EPYC).", "RPBE single point, with a search for lower electronic states, in the DFT code, 4 runs (205 atoms): 443 to 755 s each on 16 vCPUs (AMD EPYC, Intel Xeon, Intel Xeon 6975P-C).", "r²SCAN single point, with a search for lower electronic states, in the DFT code, 8 runs (128 to 204 atoms): 28 to 51 s each on one H200.", "PBEsol single point, with a search for lower electronic states, in the DFT code, 4 runs (128 to 204 atoms): 16 to 24 s each on one H200.", "RPBE single point, with a search for lower electronic states, in the DFT code, 3 runs (129 to 204 atoms): 18 to 22 s each on one H200.", "r²SCAN relaxations of forms, paths and saddles in the DFT code, 20 runs (129 atoms): 84 to 1,428 s each on 8 vCPUs (AMD EPYC, Intel Xeon).", "RPBE single point, with a search for lower electronic states, in the DFT code (128 atoms): 18 s on one H100."]}